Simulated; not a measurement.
{"formula": "Na3MgRu2O6", "space_group": "P-1", "property": "a calculation that gave no result", "of": {"calculation": "magnetocrystalline anisotropy", "settings": {"functional": "r2SCAN", "self-consistent": false}}, "method": {"name": "magnetocrystalline anisotropy, for the crystal as relaxed in r²SCAN", "program": "dft"}, "notes": ["The remaining notes are on the crystal's structure and ground state.", "r²SCAN can choose the wrong magnetic order, or give one to a crystal that really has none."], "caution": "The crystal's structure or ground state is in some doubt; see the notes after the results.", "structure": {"cell": {"a": 5.105, "b": 5.108, "c": 5.618, "alpha": 82.86, "beta": 72, "gamma": 63.98}, "sites": [["Na", "1a", 0, 0, 0], ["Na", "2i", 0.3443, 0.3272, 0.0013], ["Mg", "1f", 0.5, 0, 0.5], ["Ru", "2i", 0.1519, 0.6516, 0.5005], ["O", "2i", 0.0948, 0.3312, 0.7249], ["O", "2i", 0.232, 0.9903, 0.3023], ["O", "2i", 0.4248, 0.666, 0.698]], "relaxed_in": "r²SCAN", "starting_structure": "a guess, made by putting other elements into another crystal's structure, and relaxing or resizing it with learned potentials"}, "ground_state": {"method": "r²SCAN", "program": "dft", "energy_above_hull_meV_per_atom": 12, "magnetic_order": "antiferromagnetic"}, "notes_on_the_results": {"notes": ["The anisotropy is not settled, since second variation couldn't be solved, and self-consistent runs alone aren't made for an order of so low a symmetry. The finest k-mesh has 64 points, with a smearing of 0.05 eV.", "The remaining notes are on the crystal's structure and ground state.", "In r²SCAN, a gap as narrow as this crystal's is often half the real one, or less."]}, "run_times": {"this_calculation": ["r²SCAN single point with force-theorem magnetic anisotropy, stopped by an error (24 atoms, 64 k-points, spin-polarised): 83 s on 16 vCPUs (Intel Xeon).", "r²SCAN single point (24 atoms, 64 k-points, spin-polarised): 43 s on 16 vCPUs (Intel Xeon).", "pymatgen, Ewald sums of magnetic dipoles: 1 s on 4 vCPUs (AMD EPYC).", "Together these used 34 vCPU-minutes."]}}